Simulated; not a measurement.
{"series": "Local modes of an interstitial atom in rutile SnO₂", "what_changes": "the atom, with its charge", "about": "These values are gathered from the members' own records, and the series may have further members that aren't given here. A pair of members is compared in the methods that have both. The methods disagree on it if two put it in opposite orders, each by more than any stated margin, and it's otherwise too close to tell if one is within that margin. Signs are counted likewise. A percentage is null where the mean size is within the margin. Agreement between methods doesn't show that they're right.", "quantities": [{"quantity": "the harmonic wavenumber of the highest local vibrational mode of the defect's light atoms and their neighbours, in cm⁻¹", "methods_and_checks": [{"for": ["H_i(+1)"], "about": "Plane-wave PAW DFT in VASP, by finite displacements, in cells of 64 to 224 sites. Each method relaxes the defect itself, on one fixed lattice. A mode counts as local only outside the host's phonon bands, so a defect with none may still vibrate faster than one whose mode lies in a gap between them. Another method's value is for the mode that is highest in r²SCAN, though it may not be that method's own highest. It's r²SCAN's value times their ratio, which may be from a smaller cell or fewer k-points. A small v is a vacancy. For modes of H, r²SCAN passed a check against 43 measured lines, mostly stretches, in Si, Ge, III–V and II–VI compounds and oxides. Taking the anharmonic fundamental where one is given, it was 3.3% off on average and 12% at worst, and its changes between defects in one host were 15% off, with the right sign in all 61 that were over 3%. Ten of those stretches have only a harmonic value, which was 5% too high on average. With the same anharmonic shifts, HSE06 was about 4% off (mostly too high), PBEsol 6% (mostly too low) and RPBE 3%."}, {"for": ["O_i(+1)", "O_i(0)"], "about": "Plane-wave PAW DFT in VASP, by finite displacements, in cells of 64 to 224 sites. Each method relaxes the defect itself, on one fixed lattice. A mode counts as local only outside the host's phonon bands, so a defect with none may still vibrate faster than one whose mode lies in a gap between them. Another method's value is for the mode that is highest in r²SCAN, though it may not be that method's own highest. It's r²SCAN's value times their ratio, which may be from a smaller cell or fewer k-points. A small v is a vacancy. For modes of heavier atoms, r²SCAN passed a check against 45 measured lines in semiconductors, with none in an oxide. It found no mode for one. Its harmonic values of the rest were 2.0% off on average and 9% at worst, and its changes between defects in one host were 8% off, with the right sign in 269 of the 270 that were over 3%. HSE06 was about 2% off, and PBEsol and RPBE 3 to 4% too low."}], "members": [{"member": "H_i(+1)", "note": "In r²SCAN it lies 334% above the host's phonon bands. The light atom with the largest share is H (94%), which is nearest to O at 0.99 Å.", "r²SCAN": 3359.0, "HSE06": 3463.0, "PBEsol": 3029.0, "RPBE": 3110.0}, {"member": "O_i(+1)", "note": "In r²SCAN it lies 48% above the host's phonon bands. The light atom with the largest share is O (50%), which is nearest to O at 1.34 Å and Sn at 2.10 Å.", "r²SCAN": 1145.0, "HSE06": 1335.0, "PBEsol": 1073.0}, {"member": "O_i(0)", "note": "In r²SCAN it lies 19% above the host's phonon bands. The light atom with the largest share is O (50%), which is nearest to O at 1.49 Å and Sn at 2.04 Å.", "r²SCAN": 920.0, "HSE06": 1017.0, "PBEsol": 887.0, "RPBE": 861.0}], "agreement": {"margin": 10.0, "all methods": {"on_each_member's_sign": {"agree": 3, "disagree": 0}, "on_each_pair's_order": {"agree": 3, "disagree": 0}}, "HSE06 against r²SCAN": {"on_each_member's_sign": {"agree": 3, "disagree": 0}, "on_each_pair's_order": {"agree": 3, "disagree": 0}, "mean_difference": 130.0, "mean_absolute_difference_as_percent_of_the_mean_size": 7.2, "mean_absolute_difference_in_changes_between_members_as_percent_of_their_mean_size": 3.8}, "PBEsol against r²SCAN": {"on_each_member's_sign": {"agree": 3, "disagree": 0}, "on_each_pair's_order": {"agree": 3, "disagree": 0}, "mean_difference": -145.0, "mean_absolute_difference_as_percent_of_the_mean_size": 8.0, "mean_absolute_difference_in_changes_between_members_as_percent_of_their_mean_size": 12.2}, "RPBE against r²SCAN": {"on_each_member's_sign": {"agree": 2, "disagree": 0}, "on_each_pair's_order": {"agree": 1, "disagree": 0}, "mean_difference": -154.0, "mean_absolute_difference_as_percent_of_the_mean_size": 7.2, "mean_absolute_difference_in_changes_between_members_as_percent_of_their_mean_size": 7.8}}}]}